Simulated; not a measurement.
{"capacitor": "A film of polar (Pca2₁) Hf₀.₅Zr₀.₅O₂ (111), 6 cation planes thick, at the polar bulk's lattice, between Ir(111) electrodes, polarised upwards, with one O vacancy just under cation plane 2 (by its place in the cubic fluorite), on a site that is fourfold in the bulk", "model": "It's a periodic stack at 0 K, which starts as one domain with abrupt, coherent interfaces, though the search may move their outermost anions. One slab of the electrode joins the film's top to the next image's bottom, which shorts the capacitor. The cell's area is 45.3 Å², each plane has 4 of the film's cations, and the electrodes are strained onto it. The alloy is one ordered arrangement, with the same composition in every layer, so its gap can differ from a random alloy's. Unless a change is named, the film starts stoichiometric, with each face ending in a whole plane of O, one for each outermost cation. Its polar axis is at about 55° to its normal. Polarisation is counted from the cubic fluorite's, with every O kept between its two planes of cations.", "method": "Plane-wave PAW DFT in VASP 6.6.1 at 520 eV, with 4 irreducible k-points, Gaussian smearing of 0.15 eV and no spin. For each face the learned potential PET-MAD proposed structures, from a basin-hopping search of the registry and the outermost atoms' places, at one orientation of the electrode. Where it found several low ones, they were ranked by three DFT steps each, in a film of 4 cation planes whose middle was held as in the bulk. The whole stack's atoms and its third cell vector were then relaxed in r²SCAN+rVV10, with PET-MAD proposing the steps. Every other method is a single point on that structure. In that relaxed stack PET-MAD tried 2 anions to take. After three DFT steps its best starts had 0.00 eV, 0.52 eV and 1.00 eV (from the unrelaxed site) over the one that was relaxed in r²SCAN+rVV10, as a neutral cell. The defect repeats every 45 Å² (2.2×10¹⁴ cm⁻²), with its nearest image 7.1 Å away. A defect can trade electrons with the electrodes, and a charged one is then a sheet of charge, which can cost more than a dilute one would. The O goes to O₂ at 0 K, with no zero-point energy or correction of the molecule's binding. Where atoms took each other's sites, the defect is given where it ended. The emptied site is carried with the cation planes beside it. The bands' shifts are those of the electrostatic potential at the cations. A barrier is the distance from the Fermi level to the film's band edge, extrapolated to its outermost cations along the straight line of the electrostatic potential at its middle's atoms, whose slope is the field. In a polar (001) fluorite that line is fitted with a tail from each face, which falls to 31% a plane, so its field is the one that the middle would have without the faces' distortions. r²SCAN+rVV10's edges are those of a crystal that repeats the film's middle, on a Γ-centred mesh and without spin–orbit coupling. A layer's offset is null where it lacks a fifth or more of the bulk's anions.", "known_errors": "These energies have no measured values to be checked against. Faces of nearly the same energy can have very different barriers, and the search can miss a lower one. Between HfO₂, Hf₀.₅Zr₀.₅O₂ and ZrO₂ on one electrode, beyond the usual shift between those films, 30% of the barriers differed by over 0.25 eV (14% of their mean), and the worst by 2.5 eV, which can reverse the change on switching. So such a difference may come from the face that was found, and not from the film or electrode.", "numerical_checks": "The relaxation took 6 DFT points, and left a largest force of 0.029 eV/Å. A single point with spin ended with no moment over 0.05 µB.", "doubts": ["Some of these results are doubtful; see the notes after them."], "the_film's_bulk": {"lattice": "stress-free", "atoms_in_its_cell": 12, "that_cell's_r²SCAN+rVV10_edges_A": [5.245, 5.035, 5.057], "angles_deg": [90.0, 90.0, 90.0], "gaps_eV": {"r²SCAN+rVV10": 4.59, "PBEsol": 4.03, "LDA": 3.97, "RPBE": 4.14, "TASK": 5.33, "HSE06": 5.75}, "the_polar_phase's_r²SCAN+rVV10_polarisation_across_the_film_uC_per_cm2": 31.9, "its_PBEsol_optical_permittivity": 5.31}, "the_electrodes": {"crystal": "fcc Ir", "face": "Ir(111)", "r²SCAN+rVV10_bulk_a_b_c_A": [3.847, 3.847, 3.847], "principal_strains_to_fit_the_film_percent": [1.8, -0.8], "atomic_planes": 5, "atoms_in_its_first_plane": {"Ir": 7}}, "energy_to_make_it_eV": {"r²SCAN+rVV10": 4.46, "PBEsol": 4.04, "LDA": 4.43, "RPBE": 3.65, "the_methods_agree_in_sign": "yes", "PBEsol_on_a_finer_k-mesh": 4.06}, "without_the_defect": {"outcome": "It stays polar, with 106% of the bulk's polarisation across its middle.", "r²SCAN+rVV10_barriers_at_the_bottom_and_top_eV": {"for_electrons": [2.14, 2.28], "for_holes": [2.43, 2.29]}, "r²SCAN+rVV10_upward_field_MV_per_cm": 1.0}, "r²SCAN+rVV10_surroundings": {"the_emptied_site": {"height_above_the_bottom_cation_plane_A": 2.38, "its_nearest_atoms_before_A": "Hf 2.10; Hf 2.13; Zr 2.22; Zr 2.24; O 2.50; O 2.53; O 2.54; O 2.66", "and_after_A": "O 1.81; O 2.05; Hf 2.22; Zr 2.27; O 2.27; O 2.29; O 2.30; Zr 2.34"}, "electrons_that_the_electrode's_own_atoms_gain_at_the_bottom_and_top_by_Bader": [1.01, -0.08], "cation_planes_from_the_bottom": {"height_A": [0.0, 2.98, 5.93, 8.9, 11.85, 14.78], "cations'_offset_above_their_layer's_anions_A": [-0.25, 0.04, 0.11, 0.15, 0.15, 0.21], "that_offset_in_the_bulk_A": [0.17, 0.17, 0.17, 0.17, 0.17, 0.17], "states_at_the_Fermi_level_per_eV_and_cation": [0.074, 0.0036, 0.00015, 0.00017, 0.0032, 0.065], "cations'_mean_Bader_charge_e": [2.54, 2.66, 2.68, 2.67, 2.67, 2.56], "that_offset_without_the_defect_A": [0.13, 0.18, 0.18, 0.18, 0.17, 0.24], "the_defect's_shift_of_the_bands_against_the_Fermi_level_eV": [-0.18, -0.04, -0.02, 0.15, 0.11, 0.06]}}, "r²SCAN+rVV10_structure": {"formula": "O47Hf12Zr12Ir35", "cell_A": [[-3.486, 6.227, 0.0], [-7.27, 0.0, 0.0], [-3.151, -1.741, 29.149]], "only_these_atoms_are_printed": "those within 4.5 Å of the defect", "the_emptied_site_x_y_z_A": [-9.01, 3.19, 2.38], "atoms_x_y_z_A": "O -3.35 4.08 -0.76; O -7.84 4.87 -0.74; O -1.29 1.12 -0.54; Hf -8.79 3.16 -0.12; Zr -3.24 0.21 -0.01; Hf -10.48 5.99 0.06; Zr -5.09 2.99 0.08; O -5.31 0.93 0.33; O -5.24 5.08 0.60; O -3.17 2.21 0.87; O -7.12 2.81 0.96; O -9.30 4.60 1.29; O -0.15 0.21 2.10; O -3.35 0.07 2.25; O -5.07 3.29 2.35; Hf -5.15 5.25 2.86; Zr -6.99 2.16 2.93; Hf -3.54 2.07 3.03; Zr -8.80 5.34 3.07; O -5.34 1.09 3.41; O -7.28 4.10 3.55; O -1.61 1.59 3.65; O -3.20 4.31 3.75; O -3.76 2.16 5.05; O -6.80 2.21 5.20; O -8.48 5.59 5.24; Hf -7.04 4.20 5.82; Zr -3.45 4.21 5.88; Zr -1.59 1.22 5.91; O -8.95 3.24 6.00"}, "notes_on_the_results": {"doubts": ["The polar offset reversed at cation plane 1, so the energy includes that change in the film itself.", "Atoms near the defect ended up to 1.1 Å from their sites, so the energy includes their moving, and it may be spread over several sites."]}, "run_times": ["r²SCAN+rVV10 relaxation of the film's bulk crystal in VASP (12 atoms): 830 s on 32 vCPUs (AMD EPYC).", "r²SCAN+rVV10, PBEsol, LDA, RPBE, TASK band edges of the film's bulk crystal in VASP (12 atoms): 117 s on 32 vCPUs (AMD EPYC).", "HSE06 band edges of the film's bulk crystal in VASP (12 atoms): 3,415 s on 32 vCPUs (AMD EPYC).", "r²SCAN+rVV10 Berry phases and PBEsol optical permittivity of the film's bulk crystal in VASP (12 atoms): 938 s on 32 vCPUs (AMD EPYC).", "r²SCAN+rVV10 relaxation of an electrode's bulk crystal in VASP (4 atoms): 359 s on 16 vCPUs (AMD EPYC).", "r²SCAN+rVV10 relaxation and single points of a molecule in VASP (2 atoms): 313 s on 16 vCPUs (AMD EPYC).", "search for an interface's structure with the learned potential PET-MAD, 2 runs (71 atoms): 267 to 488 s each on 32 vCPUs (AMD EPYC, Intel Xeon).", "first relaxation of a capacitor with the learned potential PET-MAD, 5 runs (83 to 107 atoms): 11 to 18 s each on 8 vCPUs (AMD EPYC, Intel Xeon).", "r²SCAN+rVV10 relaxation of a capacitor in VASP, with steps from PET-MAD, 9 runs (83 to 107 atoms): 1,301 to 2,787 s each on 32 vCPUs (AMD EPYC, Intel Xeon).", "search for a defect's site with the learned potential PET-MAD (107 atoms): 180 s on 32 vCPUs (AMD EPYC).", "r²SCAN+rVV10 single point of a capacitor in VASP, with Bader charges by critic2, 2 runs (106 to 107 atoms): 960 to 1,128 s each on 32 vCPUs (AMD EPYC).", "PBEsol, LDA, RPBE single points of a capacitor in VASP, 2 runs (106 to 107 atoms): 667 to 896 s each on 32 vCPUs (AMD EPYC).", "PBEsol single point of a capacitor in VASP, 2 runs (106 to 107 atoms): 824 to 877 s each on 32 vCPUs (AMD EPYC).", "r²SCAN+rVV10 single point of a capacitor with spin in VASP, 2 runs (106 to 107 atoms): 1,402 to 1,713 s each on 32 vCPUs (AMD EPYC, Intel Xeon).", "TASK single point of a capacitor in VASP (107 atoms): 919 s on 32 vCPUs (AMD EPYC).", "r²SCAN+rVV10 band edges and Berry phase of a crystal that repeats the film's middle in VASP (12 atoms): 64 s on 32 vCPUs (Intel Xeon)."]}